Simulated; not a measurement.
{"property": "how strain changes a point defect's energies", "host": "zinc-blende BAs", "formula": "BAs", "defect": "Si on a site of As paired with an interstitial H", "symbol": "Si_As–H_i", "method": "Plane-wave PAW DFT, in a supercell of 256 sites with one k-point away from Γ, Gaussian smearing of 0.01 eV and no symmetry, at 0 K and without vibrations, dispersion or spin–orbit coupling. Each charge starts from its own lowest site, structure and spin, which a search of many sites, rebonded shapes and random moves had found in r²SCAN and HSE06, without strain and with an older build. HSE06 relaxed the atoms to 0.005 eV/Å without strain, and to 0.01 at each strain of the series. DD-r²SCAN and r²SCAN each moved the atoms again, without strain. Each method has its own lattice and elastic constants, and its cutoff's middle is 510 eV in HSE06, 570 eV in DD-r²SCAN and 570 eV in r²SCAN. DD-r²SCAN is a dielectric-dependent global hybrid on r²SCAN, whose 10.7% of exact exchange is the inverse of r²SCAN's optical permittivity. G₀W₀ gives only the slope of the host's gap, on r²SCAN's orbitals and lattice and among 6×6×6 k-points. Each relaxed cell was searched for lower electronic states. A strained one starts from the unstrained structure and magnetic order, so another form may come lower under strain. Dipoles come from the stress less the perfect supercell's, averaged over the defect's own symmetry. Charged formation energies have Kumagai and Oba's correction, with r²SCAN's static permittivity and its slope in the strain. Their dipoles take the band edge's own slope, in place of the program's estimated offset.", "known_error": "Against measurements, and as a share of their mean size, HSE06 missed the volumes of 12 dopants in Si, Ge, GaAs and diamond by 20% on average, the pressure shifts of 16 levels in Si, Ge, GaAs and InP by 19%, and the traceless dipoles of 6 defects in Si and diamond by 26%, with every clear sign right. Most of those levels' shifts are largely the band's own. No other host was checked, and so no oxide or nitride.", "definitions": "Strain and stress are positive in tension. The conventional cell's a lies along x and its b in the plane of x and y, and tensors are listed as xx, yy, zz, yz, xz and xy. The elastic dipole is minus the formation energy's slope in the strain, with the atoms' chemical potentials fixed. The relaxation volume is that energy's slope in the pressure, where 1 Å³ is 6.24 meV/GPa. It's the crystal's change of volume at a fixed number of sites. An atom's listed neighbours are only its nearest, and may leave out bonds that are over about a tenth longer. A charged defect's values depend on where its electrons go, and have the Fermi level tied to the valence band's top unless they name the conduction band. Where a strain splits either edge, dipoles and slopes take its mean, while the series takes the highest valence state and the lowest conduction one. Under biaxial strain the crystal is a film on the named plane with a free face, and under uniaxial stress a bar along the named direction with free sides, both by linear elasticity. Slopes are for the printed orientation under each equivalent plane or direction. The series takes at each sign the one that lowers the energy most, as if the defect could turn. Each charge is oriented and turned by itself, so the difference of two charges' printed slopes needn't be a level's.", "notes": ["At the charge -2: In the search this pair lay above its separated parts at every Fermi level, so it isn't bound, and would last only while they can't move.", "At a biaxial strain of +2% in HSE06, the charge 0 may have changed its form, as an atom moved 0.40 Å."], "host_crystal": {"space_group": "F-43m", "a_b_c_Å": {"HSE06": [4.771, 4.771, 4.771], "DD-r²SCAN": [4.773, 4.773, 4.773], "r²SCAN": [4.784, 4.784, 4.784]}, "volume_per_atom_Å3": {"HSE06": 13.58, "DD-r²SCAN": 13.59, "r²SCAN": 13.69}, "bulk_modulus_GPa": {"HSE06": 146, "DD-r²SCAN": 145, "r²SCAN": 141}, "elastic_constants_in_HSE06_GPa": {"C11": 296, "C12": 70, "C44": 160}, "band_gap_eV": {"HSE06": 1.82, "DD-r²SCAN": 1.87, "r²SCAN": 1.38}, "gap_under_pressure_meV_per_GPa": {"HSE06": -6.6, "DD-r²SCAN": -6.5, "r²SCAN": -7.1, "G₀W₀": -5.5}, "dipole_to_add_per_unit_charge_for_the_conduction_band_in_HSE06_eV": [-1.0, -1.0, -1.0, 0.0, 0.0, 0.0]}, "states": [{"charge": 0, "net_spin_μB": 0, "structure_in_HSE06": {"point_group_within_0.04_Å": "m", "in_words": "One H lies between the sites, with 1 B at 1.22 Å and 1 Si at 1.58 Å. One Si has 1 H at 1.58 Å and 3 B at 1.98 to 2.00 Å, and lies 0.36 Å from a site of As, which in the perfect crystal has 4 neighbours at a mean 2.07 Å.", "nearest_atoms_Å": ["H -0.34 -0.62 -0.34", "Si 0.34 0.62 0.34", "B -1.17 -0.94 -1.17", "B -1.05 1.61 1.35", "B 1.35 1.61 -1.05", "B 1.36 -0.76 1.36"]}, "Bader_charges_and_volumes_in_HSE06": "H -0.75 e and 6.1 Å³; Si +2.19 e and 7.7 Å³; the perfect host's As -0.20 e and 18.5 Å³; the perfect host's B +0.20 e and 8.7 Å³", "elastic_dipole_eV": {"HSE06": [3.7, 4.6, 3.7, 2.5, 1.5, 2.5], "DD-r²SCAN": [3.8, 4.7, 3.8, 2.6, 1.7, 2.6], "r²SCAN": [3.8, 4.7, 3.8, 2.6, 1.8, 2.6]}, "relaxation_volume_Å3": {"HSE06": 4.4, "DD-r²SCAN": 4.6, "r²SCAN": 4.7}, "slopes_of_the_formation_energy": {"meV_per_%_of_biaxial_strain": {"(0 0 1), (1 0 0)": {"HSE06": -66, "DD-r²SCAN": -68, "r²SCAN": -67}, "(0 1 0)": {"HSE06": -52, "DD-r²SCAN": -55, "r²SCAN": -55}}, "meV_per_%_of_strain_under_uniaxial_stress": {"[1 1 0], [0 1 1]": {"HSE06": -58, "DD-r²SCAN": -60, "r²SCAN": -60}, "[1 -1 0], [0 1 -1]": {"HSE06": -7, "DD-r²SCAN": -7, "r²SCAN": -6}, "[1 0 -1]": {"HSE06": -10, "DD-r²SCAN": -10, "r²SCAN": -9}, "[1 0 1]": {"HSE06": -40, "DD-r²SCAN": -44, "r²SCAN": -45}}}}, {"charge": -2, "net_spin_μB": 0, "structure_in_HSE06": {"point_group_within_0.04_Å": "m", "in_words": "One H lies between the sites, with 1 B at 1.20 Å. One Si has 4 B at 2.03 to 2.05 Å, and lies on a site of As, which in the perfect crystal has 4 neighbours at a mean 2.07 Å. One B has 1 H at 1.20 Å and 3 As at 2.01 to 2.02 Å, and lies 0.71 Å from a site of B, which in the perfect crystal has 4 neighbours at a mean 2.07 Å.", "nearest_atoms_Å": ["Si 0.29 0.29 -1.89", "B -0.49 -0.49 1.29", "H 0.20 0.20 0.59", "As 0.34 0.34 2.92", "As 0.35 -2.12 0.45", "As -2.12 0.35 0.45", "B -0.88 -0.88 -3.05", "B 1.47 1.47 -3.06", "B -0.91 1.51 -0.76", "B 1.51 -0.91 -0.76"]}, "Bader_charges_and_volumes_in_HSE06": "H -0.59 e and 4.3 Å³; Si +2.15 e and 7.7 Å³; B +0.72 e and 6.6 Å³", "elastic_dipole_eV": {"HSE06": [4.3, 4.3, 4.2, -2.4, -2.4, 2.2], "DD-r²SCAN": [4.5, 4.5, 4.4, -2.5, -2.5, 2.3], "r²SCAN": [4.2, 4.2, 4.1, -2.3, -2.3, 2.2]}, "relaxation_volume_Å3": {"HSE06": 4.7, "DD-r²SCAN": 4.9, "r²SCAN": 4.8}, "relaxation_volume_with_the_Fermi_level_at_the_conduction_band_Å3": {"HSE06": 6.8, "DD-r²SCAN": 7.0, "r²SCAN": 7.0}, "slopes_of_the_formation_energy": {"meV_per_%_of_biaxial_strain": {"(0 0 1)": {"HSE06": -66, "DD-r²SCAN": -70, "r²SCAN": -66}, "(0 1 0), (1 0 0)": {"HSE06": -65, "DD-r²SCAN": -68, "r²SCAN": -64}}, "meV_per_%_of_strain_under_uniaxial_stress": {"[1 1 0]": {"HSE06": -55, "DD-r²SCAN": -58, "r²SCAN": -54}, "[1 -1 0]": {"HSE06": -10, "DD-r²SCAN": -11, "r²SCAN": -10}, "[1 0 -1], [0 1 -1]": {"HSE06": -57, "DD-r²SCAN": -59, "r²SCAN": -55}, "[0 1 1], [1 0 1]": {"HSE06": -7, "DD-r²SCAN": -8, "r²SCAN": -8}}}}], "levels": [{"transition": "(0/-2)", "notes": ["In r²SCAN it lies outside the gap."], "above_the_valence_band_eV": {"HSE06": 1.81, "DD-r²SCAN": 1.8, "r²SCAN": 1.51}, "growth_of_its_distance_from_the_valence_band_meV_per_GPa": {"HSE06": 1, "DD-r²SCAN": 1, "r²SCAN": 0}, "growth_of_its_distance_from_the_conduction_band_meV_per_GPa": {"HSE06": -8, "DD-r²SCAN": -8, "r²SCAN": -7}}], "agreement_of_the_methods": "Each of the defect's volumes and slopes has 3 methods. Of the 15 that aren't close to zero, they agree on every sign, and their range is a median 6% of the largest size.", "series_in_HSE06": {"hydrostatic_pressure": {"volume_change_%": [-1.5, 0.0, 1.5], "pressure_GPa": [2.26, 0.0, -2.11], "band_gap_eV": [1.805, 1.819, 1.834], "charge_0": {"change_in_formation_energy_meV": [59, 0, -61], "mean_distance_from_H_to_its_1_nearest_B_Å": [1.219, 1.219, 1.219], "mean_distance_from_Si_to_its_1_nearest_H_Å": [1.574, 1.579, 1.583]}, "charge_-2": {"change_in_formation_energy_meV": [64, 0, -66], "mean_distance_from_H_to_its_1_nearest_B_Å": [1.202, 1.201, 1.2], "mean_distance_from_Si_to_its_4_nearest_B_Å": [2.031, 2.04, 2.05]}, "(0/-2)_above_the_valence_band_eV": [1.816, 1.814, 1.812], "notes": ["At -1.5%, (0/-2) lies in the conduction band, so the charge -2 isn't stable in the gap there, though the supercell holds it."]}, "biaxial_strain_on_(0 0 1)_unless_another_is_named": {"strain_%": [-2.0, -1.0, 0.0, 1.0, 2.0], "stress_GPa": [-7.17, -3.45, 0.0, 3.2, 6.18], "volume_change_per_unit_strain": 1.52, "band_gap_eV": [1.548, 1.685, 1.819, 1.604, 1.396], "rise_of_the_valence_top_beyond_its_mean_slope_meV": [111, 53, 0, 99, 195], "what_spin–orbit_coupling_would_add_to_that_rise_meV": [-2, -1, 0, -34, -48], "charge_0": {"plane": ["(0 1 0)", "(0 1 0)", null, "(0 0 1)", "(0 0 1)"], "change_in_formation_energy_meV": [90, 48, 0, -69, -144], "mean_distance_from_H_to_its_1_nearest_B_Å": [1.216, 1.218, 1.219, 1.219, 1.219], "mean_distance_from_Si_to_its_1_nearest_H_Å": [1.577, 1.578, 1.579, 1.586, 1.595]}, "charge_-2": {"plane": ["(0 1 0)", "(0 1 0)", null, "(0 0 1)", "(0 0 1)"], "change_in_formation_energy_meV": [-105, -44, 0, -269, -536], "mean_distance_from_H_to_its_1_nearest_B_Å": [1.204, 1.202, 1.201, 1.201, 1.201], "mean_distance_from_Si_to_its_4_nearest_B_Å": [2.022, 2.031, 2.04, 2.05, 2.06]}, "(0/-2)_above_the_valence_band_eV": [1.716, 1.768, 1.814, 1.714, 1.618], "notes": ["At -2%, -1%, +1% and +2%, (0/-2) lies in the conduction band, so the charge -2 isn't stable in the gap there, though the supercell holds it."]}, "uniaxial_stress_along_[1 1 0]_unless_another_is_named": {"strain_%": [-1.0, 0.0, 1.0], "stress_GPa": [-3.36, 0.0, 3.17], "volume_change_per_unit_strain": 0.75, "band_gap_eV": [1.709, 1.819, 1.705], "rise_of_the_valence_top_beyond_its_mean_slope_meV": [70, 0, 48], "what_spin–orbit_coupling_would_add_to_that_rise_meV": [-27, 0, -14], "charge_0": {"direction": ["[1 -1 0]", null, "[1 1 0]"], "change_in_formation_energy_meV": [7, 0, -61], "mean_distance_from_H_to_its_1_nearest_B_Å": [1.219, 1.219, 1.218], "mean_distance_from_Si_to_its_1_nearest_H_Å": [1.579, 1.579, 1.586]}, "charge_-2": {"direction": ["[0 1 1]", null, "[1 0 -1]"], "change_in_formation_energy_meV": [-135, 0, -156], "mean_distance_from_H_to_its_1_nearest_B_Å": [1.2, 1.201, 1.199], "mean_distance_from_Si_to_its_4_nearest_B_Å": [2.036, 2.04, 2.045]}, "(0/-2)_above_the_valence_band_eV": [1.743, 1.814, 1.766], "notes": ["At -1% and +1%, (0/-2) lies in the conduction band, so the charge -2 isn't stable in the gap there, though the supercell holds it."]}}, "run_times": ["HSE06 relaxation and search for lower states of the perfect supercell, in the DFT code (256 atoms): 62 s on one H200.", "HSE06 relaxation and search for lower states, in the DFT code, 2 runs (257 atoms): 68 to 73 s each on one H100.", "HSE06 relaxations and searches for lower states under strain of the perfect supercell, in the DFT code, 4 runs (256 atoms): 101 to 193 s each on one H200.", "HSE06 relaxations and searches for lower states under strain of the perfect supercell, in the DFT code (256 atoms): 5,594 s on 32 vCPUs (Intel Xeon).", "HSE06 relaxations and searches for lower states under strain, in the DFT code, 2 runs (257 atoms): 481 to 501 s each on one H100.", "HSE06 relaxations and searches for lower states under strain of the perfect supercell, in the DFT code, 2 runs (256 atoms): 115 to 123 s each on one H100.", "DD-r²SCAN relaxation and search for lower states of the perfect supercell, in the DFT code (256 atoms): 87 s on one H200.", "DD-r²SCAN relaxation and search for lower states, in the DFT code, 2 runs (257 atoms): 88 to 93 s each on one H100.", "r²SCAN relaxation and search for lower states of the perfect supercell, in the DFT code (256 atoms): 246 s on 32 vCPUs (AMD EPYC).", "r²SCAN relaxation and search for lower states, in the DFT code, 2 runs (257 atoms): 154 to 275 s each on 32 vCPUs (AMD EPYC, Intel Xeon)."]}